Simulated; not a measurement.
{"reaction": "HfCp2Cl2 + SiH3OH → Hf(OSiH3)Cp2Cl + HCl", "site": "SiH3OH stands for a lone silanol, in its smallest model. The surface is silica.", "what": "Exchange. It breaks Hf–Cl and H–O, and makes Hf–O and H–Cl.", "abbreviations": {"Cp": "cyclopentadienyl, C5H5"}, "about": "In area-selective deposition, unwanted growth often starts at a few sites or flaws of the surface that should stay bare. This is one first reaction at such a site, of a precursor, a fragment of one, an inhibitor, a co-reactant or a by-product. The second reactant is a small molecule that stands for one site of a surface, and its other groups only cap the bonds that would go on into the solid. It's free in the gas, so it lacks the solid's stiffness, crowding and neighbouring sites, and a cap that bends round and binds can set a value or a trend. Each molecule is taken as a monomer, though some dimerise, as many of Al's do. The entropies and rates are those of two free molecules, so they don't give a chance of sticking to a surface. The reaction was listed by rule, so the same pair may react faster in another way, and its molecules may never have been made. A complex may be held by a cap, and needn't be the lowest. Formulas show which atoms were joined at the start, and no multiple bonds.", "method": {"program": "PySCF 2.15.1, in Gaussian basis sets with density fitting. Elements beyond Kr have scalar-relativistic core potentials, and lighter ones no relativity.", "search": "The learned potential OrbMol-v2 searched each molecule's shapes, conformers and spins. It sought the path from random guesses with the bonds half made, and by drawing the free molecules together, and followed each saddle down on both sides. Isomers of one complex are taken to interconvert freely.", "structures": "The lowest few forms of each molecule and the lowest path's saddles were relaxed in ωB97X-D3(BJ), in def2-TZVP with def2-SVP on C and H. So were that path's intermediates, and the reactants' complex and the deepest one where the potential binds them by over 34 kJ/mol, in one whole spin. That functional also gave the harmonic vibrations (by finite differences), the dipoles, the Mayer bond orders and the Hirshfeld charges, whose free atoms are spherical, spin-restricted Hartree–Fock ones.", "energies": "Single points on those structures in def2-TZVPD, with no counterpoise correction. ωB97M-V is the main method, and each molecule has the spin that is lowest in it. Open shells are unrestricted, and so is a singlet saddle, pair's complex or molecule with a partly filled d shell, where ωB97X-D3(BJ) finds that lower. Those states were tested for stability only in that functional, from which the others start. The d⁰ molecules of Cr, Ru and Os were tested too, unless a doubt says otherwise, but are taken as open shells only where all four functionals prefer that by 8 kJ/mol or more, since exact exchange favours it. Other singlet molecules are restricted and untested. r²SCAN has no exact exchange, and usually puts barriers too low. Spin–orbit coupling is left out, but for the levels of free O, OH and halogen atoms, which are from separate first-order PBE0 runs in our DFT code.", "thermal_terms": "Ideal gases at 1 bar, of rigid rotors with unscaled harmonic vibrations, each in one conformer. The entropy of modes under about 100 cm⁻¹ is damped by Grimme's formula. All the methods share these terms.", "rates": "Transition-state theory from the free reactants over each saddle, with Eckart's tunnelling. That is in series with their meeting, as hard spheres 5 Å across, and with the products' parting, by detailed balance with such a meeting (or for a single product, with its falling apart at kT/h). They're forward rates, in the limit of high pressure, with any complex in a steady state. An error of 10 kJ/mol changes one eightfold at 300 °C. The shared entropies' error can be tenfold too, and isn't in the spread."}, "known_errors": ["Against measurements on small molecules, ωB97M-V missed three of our five marks. Its reaction enthalpies are off by 7 kJ/mol on average (8%) in 27 cases with no transition metal, which passed, and by 20 (24%) in 14 with one, which missed. Its 16 rates of abstraction are off threefold on average, which passed. Its 12 other rates are off twentyfold, and their changes between like cases by 106%, which missed. The worst are its only two of transition metals: Ti(NMe2)4 with NH3 is ten million times too slow, for no known reason, and Fe(CO)4 with H2, which changes spin, 20,000 times too fast. Its 20 activation energies are off by 7 kJ/mol (42%), which missed. In that order CCSD(T), which lacks that Ti case, is off by 6%, 16%, elevenfold, eightfold and 21%. Four more cases have no calculated rate. Nearly all the rates are of silanes and germanes, and none is of Mo, W, Ru, Rh or Ir, nor of an exchange between centres, a silylation, an addition to an oxo or a transfer of O.", "In 47 random cases with a rate, most of them small, a separate search from other random starts gave one over ten times higher in 1 (2%), by 300,000 times, and over ten times lower in 2.", "DFT refines only the potential's lowest saddle for a stage, unless that fails. ", "No site's model was checked against a measurement on a surface. So a small difference between two sites may be chance."], "molecules": {"HfCp2Cl2": {"spin": "singlet", "reacting_bonds": ["Hf–Cl 2.41 Å, order 1.03"], "charges_e": ["Hf +0.51"], "dipole_D": 4.73, "symmetry_number": 2}, "SiH3OH": {"spin": "singlet", "reacting_bonds": ["H–O 0.96 Å, order 0.94"], "dipole_D": 1.35, "symmetry_number": 1}, "Hf(OSiH3)Cp2Cl": {"spin": "singlet", "reacting_bonds": ["Hf–O 1.97 Å, order 0.96"], "charges_e": ["Hf +0.58"], "dipole_D": 3.91, "symmetry_number": 1}, "HCl": {"spin": "singlet", "reacting_bonds": ["H–Cl 1.28 Å, order 0.99"], "dipole_D": 1.26, "symmetry_number": 1}}, "reaction_enthalpy_at_298_K_kJ_mol": {"ωB97M-V": 11.2, "PW6B95-D3(BJ)": 14.1, "PBE0-D3(BJ)": 17.3, "r²SCAN-D4": 11.1, "range": "6.2 kJ/mol, 46% of their mean size", "signs": "agree"}, "of_which_zero_point_kJ_mol": -9.5, "reaction_entropy_at_298_K_J_mol_K": -18.4, "ωB97M-V_reaction_free_energy_at_1_bar_kJ_mol": {"100 °C": 18.8, "200 °C": 21.6, "300 °C": 24.5, "400 °C": 27.4}, "paths": [{"whole_spin": "singlet", "tries": 184, "path": "The lowest found. A lower one may exist.", "stages": [{"imaginary_mode_cm-1": "130i", "enthalpy_over_the_free_reactants_at_298_K_kJ_mol": {"ωB97M-V": 2.9, "PW6B95-D3(BJ)": 4.0, "PBE0-D3(BJ)": 2.0, "r²SCAN-D4": -0.9, "range": "4.9 kJ/mol, of values near zero", "signs": "too near zero to tell"}, "of_which_zero_point_kJ_mol": -3.3, "entropy_at_298_K_J_mol_K": -177.3, "parting": ["Hf–Cl 3.36 Å, order 0.35", "H–O 1.13 Å, order 0.51"], "forming": ["Hf–O 2.13 Å, order 0.58", "H–Cl 1.63 Å, order 0.45"], "charge_on_the_first_reactants_atoms_e": 0.02, "structure_Å": "Hf 0.00 0.00 0.00; C -0.02 0.69 2.39; H 0.09 1.76 2.59; C 1.02 -0.25 2.27; H 2.09 -0.06 2.36; C 0.43 -1.51 1.95; H 0.98 -2.44 1.77; C -0.97 -1.33 1.88; H -1.70 -2.11 1.68; C -1.25 0.04 2.13; H -2.23 0.51 2.13; C -0.42 -0.17 -2.46; H 0.41 0.03 -3.12; C -0.75 -1.44 -1.91; H -0.21 -2.37 -2.09; C -1.87 -1.28 -1.06; H -2.37 -2.07 -0.51; C -2.23 0.10 -1.07; H -3.03 0.57 -0.50; C -1.34 0.77 -1.95; H -1.35 1.84 -2.14; Cl 2.13 -0.95 -0.67; Cl -1.38 3.03 0.47; O 0.96 1.88 -0.26; H 0.11 2.57 0.01; Si 2.40 2.40 -0.91; H 2.35 3.88 -0.92; H 3.53 1.93 -0.07; H 2.53 1.88 -2.30"}], "lowest_complexes_found": [{"what": "the reactants' complex", "enthalpy_over_the_free_reactants_at_298_K_kJ_mol": {"ωB97M-V": -28.4, "PW6B95-D3(BJ)": -28.2, "PBE0-D3(BJ)": -29.4, "r²SCAN-D4": -27.4, "range": "2.0 kJ/mol, 7% of their mean size", "signs": "agree"}, "entropy_at_298_K_J_mol_K": -149.2, "parting": ["Hf–Cl 2.44 Å, order 0.92", "H–O 0.97 Å, order 0.88"], "forming": ["Hf–O 3.94 Å, order 0.05", "H–Cl 2.24 Å, order 0.10"], "charge_on_the_first_reactants_atoms_e": 0.07}]}], "rates": {"°C": [100, 200, 300, 400], "log10_rate_constant_cm3_per_molecule_and_s": {"ωB97M-V": [-16.1, -15.9, -15.8, -15.6], "PW6B95-D3(BJ)": [-16.3, -16.1, -15.9, -15.7], "PBE0-D3(BJ)": [-16.0, -15.8, -15.7, -15.6], "r²SCAN-D4": [-15.6, -15.5, -15.4, -15.3], "range": [0.7, 0.6, 0.5, 0.4]}, "ωB97M-V_log10_chance_per_collision": [-6.7, -6.5, -6.4, -6.3], "ωB97M-V_limited_at_300_°C_by": "a saddle", "ωB97M-V_tunnelling_factor_at_the_highest_saddle": [1.0, 1.0, 1.0, 1.0]}, "run_times": ["search over shapes, conformers and spins, with the learned potential OrbMol-v2, 3 runs (2 to 23 atoms): 10 to 182 s each on 4 vCPUs (AMD EPYC).", "ωB97X-D3(BJ) relaxations and vibrations, and single points in four functionals, in PySCF, 2 runs (23 to 27 atoms): 2,091 to 5,731 s each on 16 vCPUs (AMD EPYC).", "ωB97X-D3(BJ) relaxations and vibrations, and single points in four functionals, in PySCF, 2 runs (2 to 6 atoms): 8 to 55 s each on 4 vCPUs (AMD EPYC).", "search over shapes, conformers and spins, with the learned potential OrbMol-v2 (27 atoms): 243 s on 16 vCPUs (AMD EPYC).", "search for a reaction's path, with the learned potential OrbMol-v2, 2 runs (29 atoms): 1,368 to 1,411 s each on 16 vCPUs (AMD EPYC).", "ωB97X-D3(BJ) saddle search and vibrations, and single points in four functionals, in PySCF (29 atoms): 5,238 s on 16 vCPUs (AMD EPYC).", "ωB97X-D3(BJ) relaxation of a complex, its vibrations, and single points in four functionals, in PySCF (29 atoms): 5,234 s on 16 vCPUs (AMD EPYC)."]}